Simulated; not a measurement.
{"property": "segregation of a dopant, solute or vacancy to a planar fault", "host": "Si", "host_structure": "diamond-cubic", "fault": "intrinsic stacking fault on (1 1 1)", "guest": "Te on a site of Si, neutral", "series": ["Guests on sites of Si at the intrinsic stacking fault on (1 1 1) in diamond-cubic Si"], "definition": "A segregation energy is that of the cell with the guest at a site, less that with it at the reference, 12.2 Å from the fault's middle. A negative one means that the fault binds the guest. The record is for this charge alone, which needn't be the stable one.", "method": "r²SCAN in VASP 6.6.1, with plane waves and PAW, in a fixed periodic cell of 192 sites, in which the faults lie 25 Å apart and the guest 13.3 Å from its images. The learned potential PET-MAD, which knows no charge, relaxed 24 starts, with the guest or its neighbours pushed off each site. r²SCAN relaxed every atom, from each ideal site, and from six pushes of the guest or a neighbour, shaken and without symmetry. It took the PAW files Si and Te_GW, and our own optimiser moved the atoms. Any Bader charges are critic2's, on VASP's grid, and any moments are within the PAW spheres. The plane waves had a cutoff of 350 eV, with Gaussian smearing of 0.01 eV, and energies are taken to zero width. The k-mesh was 2×2×1, shifted off Γ. Each final structure was run with and without spin, unless it had closed shells and a gap of over 0.4 eV, and the lower state kept. HSE06 and PBEsol repeated the main sites as single points on r²SCAN's structures, at 350 and 350 eV. The structures were scaled by 0.999 for PBEsol, which brings the pure host to that functional's own volume. HSE06 began from r²SCAN's spin, at the one k-point (¼, ¼, ¼) and with a coarser grid for the orbitals, and its energies add r²SCAN's change from those to its own mesh and grid. There is no spin–orbit coupling, and no vibration or temperature. Neighbours are listed out to 2.87 Å, or to 1.22 times the nearest one's distance if that is more. The clean fault's and the perfect crystal's values are from smaller cells, with their own meshes and cutoffs.", "known_errors": "No segregation energy has been checked against a measurement. Wider or longer cells moved ten guests' energies by 0.003 eV (3%) on average, and at most by 0.019. A search with about three times the starts, and harder shakes, changed one of 32 cases drawn at random by over 0.01 eV: an interstitial H, by 0.08. None of those guests had a lone pair. Any checks and tests that are quoted were made in another program, our DFT code, on like cells. On 33 cases in semiconductors, the two programs' segregation energies differed on average by 0.005 eV (2%) in r²SCAN and 0.004 (2%) in HSE06, and at most by 0.04 of 1.5 eV.", "segregation_energy_on_the_site_nearest_the_fault's_middle_eV": {"r2SCAN": -0.165, "HSE06": -0.173, "PBEsol": -0.144}, "agreement": "The methods agree on the sign. They span 0.029, or 18% of their mean size.", "sites": [{"height_ang": -0.4, "segregation_energy_eV": {"r2SCAN": -0.165, "HSE06": -0.173, "PBEsol": -0.144}, "r2SCAN": {"without_the_guest": {"stacking": "hexagonal", "neighbours_ang": "3 Si at 2.358, 1 Si at 2.372"}, "neighbours_ang": "1 Si at 2.659, 1 Si at 2.668, 2 Si at 2.673", "move_off_the_site_ang": 0.02, "bader_charge_e": -0.5, "gap_on_a_mesh_that_misses_the_band_edges_eV": 0.24}}, {"height_ang": -2.77, "segregation_energy_eV": {"r2SCAN": 0.047, "HSE06": 0.046, "PBEsol": 0.039}, "r2SCAN": {"without_the_guest": {"stacking": "hexagonal", "neighbours_ang": "3 Si at 2.357, 1 Si at 2.372"}, "neighbours_ang": "1 Si at 2.633, 3 Si at 2.663", "move_off_the_site_ang": 0.04, "bader_charge_e": -0.5, "gap_on_a_mesh_that_misses_the_band_edges_eV": 0.18}}, {"height_ang": -3.56, "segregation_energy_eV": {"r2SCAN": -0.103}, "r2SCAN": {"without_the_guest": {"stacking": "cubic", "neighbours_ang": "4 Si at 2.356"}, "neighbours_ang": "1 Si at 2.644, 1 Si at 2.673, 2 Si at 2.681", "move_off_the_site_ang": 0.03, "bader_charge_e": -0.5, "gap_on_a_mesh_that_misses_the_band_edges_eV": 0.24}}, {"height_ang": -5.91, "segregation_energy_eV": {"r2SCAN": 0.046}, "r2SCAN": {"without_the_guest": {"stacking": "cubic", "neighbours_ang": "4 Si at 2.355"}, "neighbours_ang": "1 Si at 2.630, 3 Si at 2.668", "move_off_the_site_ang": 0.02, "bader_charge_e": -0.5, "gap_on_a_mesh_that_misses_the_band_edges_eV": 0.19}}, {"height_ang": -9.84, "segregation_energy_eV": {"r2SCAN": -0.005}, "r2SCAN": {"without_the_guest": {"stacking": "cubic", "neighbours_ang": "4 Si at 2.355"}, "neighbours_ang": "1 Si at 2.657, 3 Si at 2.666", "move_off_the_site_ang": 0.01, "bader_charge_e": -0.5, "gap_on_a_mesh_that_misses_the_band_edges_eV": 0.18}}, {"height_ang": -12.19, "role": "the reference", "stands_at_eV": 0.0, "r2SCAN": {"without_the_guest": {"stacking": "cubic", "neighbours_ang": "4 Si at 2.355"}, "neighbours_ang": "1 Si at 2.659, 3 Si at 2.667", "move_off_the_site_ang": 0.0, "bader_charge_e": -0.5, "gap_on_a_mesh_that_misses_the_band_edges_eV": 0.17}}], "change_in_the_fault's_energy_for_each_percent_of_those_sites_mJ_per_m2": {"about": "It's an estimate for dilute guests spread at random, with no segregation. One part sums the energies on the 8 atomic planes of Si nearest the fault, and is uncertain by about 0.5, from the reference alone. The other is from the fault's own stress, as each per cent changes the lattice by +0.177%, taken as alike along all axes.", "r2SCAN": -2.2, "its_parts": {"from_the_sites": -4.4, "from_the_lattice": 2.2}}, "relaxation_volume_at_the_reference_from_the_cell's_pressure_r2SCAN_ang3": 10.7, "clean_fault_r2SCAN": {"energy_mJ_per_m2": 55.2, "expansion_along_the_normal_ang": 0.042, "volume_for_each_site_ang3": 20.16}, "perfect_crystal_r2SCAN": {"space_group": "Fd-3m (227)", "unstrained_cell_to_which_the_indices_refer": {"a_ang": 5.44, "b_ang": 5.44, "c_ang": 5.44, "alpha": 90.0, "beta": 90.0, "gamma": 90.0}, "bulk_modulus_at_fixed_shape_and_sites_GPa": 98, "unstrained_gap_on_its_own_denser_mesh_eV": 0.78}, "structures_r2SCAN": {"about": "The atoms are those nearest the guest, in Å from it, with z along the fault's normal.", "cell_ang": [[11.54, -6.663, 0.0], [0.0, 13.325, 0.0], [0.0, 0.0, 25.168]], "at_a_height_of_-0.4_ang": ["Te 0.000 0.000 0.000", "Si 0.009 0.006 -2.659", "Si 2.190 1.264 0.853", "Si -2.186 1.277 0.859", "Si 0.013 -2.532 0.859", "Si 0.006 0.004 3.887", "Si -1.959 -3.374 -0.031", "Si -3.901 -0.010 -0.032", "Si 0.009 -2.261 3.185", "Si -1.953 1.139 3.185", "Si 1.966 1.135 3.182", "Si 1.979 -3.378 -0.031", "Si -1.936 3.403 -0.031", "Si 1.949 3.399 -0.033", "Si 3.917 -0.011 -0.033", "Si 0.009 -2.264 -3.202", "Si -1.956 1.139 -3.202", "Si 1.974 1.140 -3.203"], "at_the_reference": ["Te 0.000 0.000 0.000", "Si -0.004 -0.002 2.659", "Si 2.179 1.258 -0.881", "Si -2.178 1.264 -0.879", "Si 0.005 -2.519 -0.879", "Si 0.004 -2.235 -3.191", "Si -1.933 1.121 -3.191", "Si -1.964 -3.368 0.019", "Si -3.899 -0.017 0.019", "Si 1.941 1.120 -3.194", "Si 1.936 3.389 0.019", "Si 3.903 -0.018 0.019", "Si 1.963 -1.137 3.177", "Si -0.003 2.268 3.177", "Si 1.970 -3.372 0.019", "Si -1.935 3.392 0.019", "Si -1.970 -1.137 3.180"]}, "run_times": ["r²SCAN relaxation of the perfect crystal, in VASP (2 atoms): 40 s on 16 vCPUs (AMD EPYC).", "r²SCAN relaxation of a fault, with single points of it and of the perfect crystal, in VASP (16 atoms): 158 s on 32 vCPUs (AMD EPYC).", "a search of a guest's sites and forms on the learned potential PET-MAD (192 atoms): 92 s on 16 vCPUs (AMD EPYC).", "r²SCAN runs of the wide cell without a guest, in VASP, 2 runs (192 atoms): 497 to 1,831 s each on 32 vCPUs (AMD EPYC).", "r²SCAN relaxation and single point of a guest at one site, in VASP, 42 runs (192 atoms): 1,690 to 4,735 s each on 32 vCPUs (AMD EPYC, Intel Xeon).", "HSE06 single points on r²SCAN's structures, in VASP, 3 runs (192 atoms): 1,146 to 1,548 s each on 32 vCPUs (AMD EPYC).", "PBEsol search for the perfect crystal's volume, in VASP (2 atoms): 10 s on 16 vCPUs (Intel Xeon).", "PBEsol single points on r²SCAN's structures, in VASP, 3 runs (192 atoms): 739 to 841 s each on 32 vCPUs (AMD EPYC)."]}